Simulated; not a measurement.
{"formula": "Ba3SrBiO6", "space_group": "R-3", "property": "effective masses", "method": {"name": "r²SCAN without spin–orbit coupling or phonons, as the bare bands' conductivity masses, averaged over each edge's carriers at 300 K", "program": "The DFT code and BoltzTraP2 26.3.1"}, "notes": ["A carrier's mass is the harmonic mean over directions.", "The distance to the next band is the least at one k-point, among the states within 0.1 eV of the edge.", "A density-of-states mass gives the effective density of states at 300 K, and can lie under the conductivity mass where a band isn't parabolic.", "Coordinates of k are in the reciprocal axes of the conventional cell."], "caution": "Some of these results are doubtful; see the notes after them.", "structure": {"cell": {"a": 10.605, "c": 12.554}, "sites": [["Ba", "18f", 0.0043, 0.3608, 0.2489], ["Sr", "6c", 0, 0, 0.2524], ["Bi", "3a", 0, 0, 0], ["Bi", "3b", 0, 0, 0.5], ["O", "18f", 0.0183, 0.1858, 0.3837], ["O", "18f", 0.0273, 0.8525, 0.899]], "relaxed_in": "r²SCAN", "starting_structure": "a guess, made by putting other elements into another crystal's structure, and relaxing or resizing it with learned potentials"}, "values": {"electron_mass_mₑ": 1.3, "electron_masses_by_direction_mₑ": {"in the ab plane": 1.3, "along c": 1.1}, "electron_density_of_states_mass_mₑ": 1.2, "effective_density_of_conduction_states_at_300_K_per_cm3": 3.3e+19, "conduction_bottom_at": "Γ", "distance_to_the_next_conduction_band_eV": 1.8, "hole_mass_mₑ": 5.3, "hole_masses_by_direction_mₑ": {"in the ab plane": 5.1, "along c": 5.6}, "hole_density_of_states_mass_mₑ": 4.2, "effective_density_of_valence_states_at_300_K_per_cm3": 2.2e+20, "valence_top_at": "zone-boundary point k = (0, 1, 0.5)", "distance_to_the_next_valence_band_eV": 1.55}, "ground_state": {"method": "r²SCAN", "program": "dft", "energy_above_hull_meV_per_atom": 7, "magnetic_order": "none"}, "notes_on_the_results": {"notes": ["The gap of these bands, 0.77 eV, is well under HSE06's with spin–orbit coupling, 1.43, so their edges may be other states than the real ones, or have other shapes.", "The remaining notes are on the crystal's structure and ground state.", "At its size, the gap in r²SCAN is typically 20 to 40% too narrow, by our tests, and can be under half the real one."], "on_the_method": {"known_error": "We have no test on bands as narrow as its holes', whose masses depend strongly on the functional, and whose real carriers often hop as small polarons."}}, "run_times": {"this_property": ["r²SCAN single point with band energies, 5 runs (22 atoms, 54 k-points): from 10 s (bands at 26 k-points) to 31 s (bands at 320 k-points) on 16 vCPUs (AMD EPYC), summing to 1.9 min.", "BoltzTraP2, band interpolation and Boltzmann transport (22 atoms, 2 bands, 220 irreducible k-points): 3 s on 4 vCPUs (AMD EPYC).", "Together these used 31 vCPU-minutes."]}}